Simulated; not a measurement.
{"series": "The size of P on a site of N in crystals with a gap, at the charge +1", "what_changes": "the host", "about": "These values are gathered from the members' own records, and the series may have further members that aren't given here. A pair of members is compared in the methods that have both. The methods disagree on it if two put it in opposite orders, each by more than any stated margin, and it's otherwise too close to tell if one is within that margin. Signs are counted likewise. A percentage is null where the mean size is within the margin. Agreement between methods doesn't show that they're right.", "quantities": [{"quantity": "the relaxation volume with the Fermi level tied to the conduction band's edge, in Å³", "methods_and_checks": ["Plane-wave PAW DFT, from supercells' stresses, with each method on its own lattice. Against measurements, and as a share of their mean size, HSE06 missed the volumes of 12 dopants in Si, Ge, GaAs and diamond by 20% on average, the pressure shifts of 16 levels in Si, Ge, GaAs and InP by 19%, and the traceless dipoles of 6 defects in Si and diamond by 26%, with every clear sign right. Most of those levels' shifts are largely the band's own. No other host was checked, and so no oxide or nitride."], "members": [{"member": "wurtzite AlN", "HSE06": 21.2, "DD-r²SCAN": 21.2, "r²SCAN": 21.3}, {"member": "wurtzite GaN", "HSE06": 20.7, "DD-r²SCAN": 20.4, "r²SCAN": 20.2}], "agreement": {"margin": 0.7, "all methods": {"on_each_member's_sign": {"agree": 2, "disagree": 0}, "on_each_pair's_order": {"agree": 0, "disagree": 0, "too_close_to_tell": 1}}, "DD-r²SCAN against HSE06": {"on_each_member's_sign": {"agree": 2, "disagree": 0}, "on_each_pair's_order": {"agree": 0, "disagree": 0, "too_close_to_tell": 1}, "mean_difference": -0.15, "mean_absolute_difference_as_percent_of_the_mean_size": 0.7, "mean_absolute_difference_in_changes_between_members_as_percent_of_their_mean_size": null}, "r²SCAN against HSE06": {"on_each_member's_sign": {"agree": 2, "disagree": 0}, "on_each_pair's_order": {"agree": 0, "disagree": 0, "too_close_to_tell": 1}, "mean_difference": -0.2, "mean_absolute_difference_as_percent_of_the_mean_size": 1.4, "mean_absolute_difference_in_changes_between_members_as_percent_of_their_mean_size": null}}}]}